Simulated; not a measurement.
{"formula": "V12RhSn3", "space_group": "Pmmm", "property": "altermagnetism and spin splitting", "method": {"name": "r²SCAN", "program": "dft", "known_error": "Its classing of a given order agreed with a second analysis for all 137 antiferromagnets in our tests, so it is as sure as the calculated order and structure."}, "notes": ["In the calculated order, spins are opposed in all of the V3–V3 pairs at 2.26 Å and in none of the V5–V5 pairs at 2.42 Å. An element's sites are numbered as they come in the structure. The real crystal's pattern can be another.", "The values leave out spin–orbit coupling.", "The remaining notes are on the crystal's structure and ground state.", "r²SCAN can give a metal moments that are too large, or that the real one lacks, and can choose the wrong order."], "caution": "The crystal's structure or ground state is in some doubt; see the notes after the results.", "structure": {"cell": {"a": 4.917, "b": 4.916, "c": 9.83}, "sites": [["V", "2m", 0, 0.2603, 0], ["V", "2n", 0, 0.2482, 0.5], ["V", "2s", 0.5, 0, 0.1148], ["V", "2s", 0.5, 0, 0.3691], ["V", "4x", 0.2541, 0.5, 0.2398], ["Rh", "1f", 0.5, 0.5, 0], ["Sn", "1h", 0.5, 0.5, 0.5], ["Sn", "2q", 0, 0, 0.2487]], "relaxed_in": "r²SCAN", "starting_structure": "a guess, made by putting other elements into a known structure and scaling its cell"}, "values": {"is_altermagnet": false, "largest_spin_moment_within_a_sphere_μB": 1.23}, "ground_state": {"method": "r²SCAN", "program": "dft", "energy_above_hull_meV_per_atom": 42, "magnetic_order": "antiferromagnetic"}, "notes_on_the_results": {"notes": ["It isn't an altermagnet, since a translation takes one spin's atoms to the other's, which makes the two spins' bands the same at every k-point. None of the orders that were searched is one.", "The remaining notes are on the crystal's structure and ground state.", "In its magnetic order, a distortion shifts atoms by up to 0.02 Å, which is averaged out in the structure that is given."]}}